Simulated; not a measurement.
{"formula": "GdY3O6", "space_group": "C2", "property": "Bader charges", "method": {"name": "r²SCAN, with Bader's analysis of the density", "program": "our DFT code", "known_error": "In our tests on over 100 crystals, our DFT code's and VASP's mean charges of an element differed by 0.01 e in the median, and by about 0.3 e at most, in perchlorates, where our DFT code's match a calculation with all the electrons."}, "notes": ["A Bader charge is not an oxidation state: in a salt it's usually smaller, and in an alloy it also counts how the atoms share the space.", "Our own script averages the atoms' charges, and gives any maximum of the density on a bond between two like atoms of a non-metal or metalloid to those atoms.", "The remaining notes are on the crystal's structure and ground state.", "The gap in r²SCAN is typically 20 to 30% too narrow, by our tests.", "r²SCAN can choose the wrong magnetic order, or give one to a crystal that really has none."], "caution": "The crystal's structure or ground state is in some doubt; see the notes after the results.", "structure": {"cell": {"a": 15.073, "b": 10.658, "c": 10.653, "beta": 134.97}, "sites": [["Gd", "2a", 0, 0, 0], ["Gd", "2a", 0, 0.4985, 0], ["Gd", "4c", 0.0322, 0.7174, 0.7814], ["Y", "2b", 0, 0.4344, 0.5], ["Y", "2b", 0, 0.9358, 0.5], ["Y", "4c", 0.0329, 0.2174, 0.2837], ["Y", "4c", 0.2478, 0.2166, 0.7483], ["Y", "4c", 0.2498, 0.218, 0.2498], ["Y", "4c", 0.2496, 0.4673, 0.9665], ["Y", "4c", 0.2496, 0.9673, 0.5318], ["O", "4c", 0.1084, 0.0876, 0.5098], ["O", "4c", 0.1103, 0.3457, 0.2104], ["O", "4c", 0.1109, 0.5866, 0.707], ["O", "4c", 0.1127, 0.8467, 0.0149], ["O", "4c", 0.1189, 0.3163, 0.7594], ["O", "4c", 0.1211, 0.1202, 0.9787], ["O", "4c", 0.121, 0.8177, 0.4821], ["O", "4c", 0.1232, 0.6188, 0.264], ["O", "4c", 0.1518, 0.3579, 0.5221], ["O", "4c", 0.1528, 0.0782, 0.2837], ["O", "4c", 0.1523, 0.8598, 0.7815], ["O", "4c", 0.1534, 0.5764, 0.0231]], "relaxed_in": "r²SCAN", "starting_structure": "a guess, made by putting other elements into another crystal's structure, and relaxing or resizing it with learned potentials"}, "values": {"mean_charges_e": {"Gd": 2.12, "Y": 2.21, "O": -1.46}, "mean_basin_volumes_Å3": {"Gd": 15.2, "Y": 13.0, "O": 16.2}}, "ground_state": {"method": "r²SCAN", "program": "our DFT code", "energy_above_hull_meV_per_atom": 1, "magnetic_order": "ferrimagnetic", "kind_of_order_is_decided_in_this_method": false}, "notes_on_the_results": {"notes": ["The remaining notes are on the crystal's structure and ground state.", "The magnetic order is undecided, since the lowest states are too close to rank with confidence. Its opposed Gd moments are equal, as in an antiferromagnet, and it counts as ferrimagnetic only because no symmetry relates their sites."]}, "run_times": {"this_property": ["Our DFT code, r²SCAN single point with Bader charges (40 atoms, 4×4×4 k-mesh, spin-polarised): 1.8 min on 16 vCPUs (AMD EPYC)."]}}